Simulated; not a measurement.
{"series": "On fluorinated β-Ga₂O₃(010), with 11.6 F per nm², one Ga atom takes one NH₃ after another", "what_changes": "their number", "about": "These values are gathered from the members' own records, and the series may have further members that aren't given here. A pair of members is compared in the methods that have both. The methods disagree on it if two put it in opposite orders, each by more than any stated margin, and it's otherwise too close to tell if one is within that margin. Signs are counted likewise. A percentage is null where the mean size is within the margin. Agreement between methods doesn't show that they're right.", "quantities": [{"quantity": "the energy to take up the last ligand, in eV", "methods_and_checks": ["A model of a step in thermal atomic layer etching. Materials and reagents are varied systematically, so this pair needn't be a known or workable etch. Each value is the energy of its equation's right side less the left, so a large positive one is a very unfavourable step. What isn't in square brackets is a gas. Each gas is the one written molecule, though some would condense or form dimers, as those of Al and Ga do strongly. Plane-wave PAW DFT, with no zero-point terms. Learned potentials proposed the structures, r²SCAN+rVV10 converged them, and any other method is a single point on those. RPBE has no dispersion term, so can put a state that dispersion binds, as it does a large adsorbed molecule, far too high. This sort of step hasn't been checked against measurements on surfaces. With two or more ligands on the atom, one search alone can miss a far lower form. "], "members": [{"member": "1", "note": "[surface] + NH₃ → [Ga with 1 NH₃]. The whole face can rebuild to a lower form.", "r²SCAN+rVV10": -2.2, "HSE06-D3(BJ)": -2.16, "rev-vdW-DF2": -1.98, "RPBE": -1.46, "ωB97M-V": -2.12}, {"member": "2", "note": "[Ga with 1 NH₃] + NH₃ → [Ga with 2 NH₃]. With 2 NH₃, 1 of the surface's own F has gone to a new site, and that state's energy includes this, on which the methods can differ much. By a learned potential, the surface with 2 NH₃ on its Ga atom is metastable by about 1.2 eV. The whole face can rebuild to a lower form.", "r²SCAN+rVV10": -0.37, "HSE06-D3(BJ)": -0.33, "rev-vdW-DF2": -0.23, "RPBE": 0.34, "ωB97M-V": -0.24}], "agreement": {"margin": 0.03, "all methods but RPBE": {"on_each_member's_sign": {"agree": 2, "disagree": 0}, "on_each_pair's_order": {"agree": 1, "disagree": 0}}, "all methods": {"on_each_member's_sign": {"agree": 1, "disagree": 1}, "on_each_pair's_order": {"agree": 1, "disagree": 0}}, "HSE06-D3(BJ) against r²SCAN+rVV10": {"on_each_member's_sign": {"agree": 2, "disagree": 0}, "on_each_pair's_order": {"agree": 1, "disagree": 0}, "mean_difference": 0.04, "mean_absolute_difference_as_percent_of_the_mean_size": 3.1, "mean_absolute_difference_in_changes_between_members_as_percent_of_their_mean_size": 0.0}, "rev-vdW-DF2 against r²SCAN+rVV10": {"on_each_member's_sign": {"agree": 2, "disagree": 0}, "on_each_pair's_order": {"agree": 1, "disagree": 0}, "mean_difference": 0.18, "mean_absolute_difference_as_percent_of_the_mean_size": 14.0, "mean_absolute_difference_in_changes_between_members_as_percent_of_their_mean_size": 4.4}, "ωB97M-V against r²SCAN+rVV10": {"on_each_member's_sign": {"agree": 2, "disagree": 0}, "on_each_pair's_order": {"agree": 1, "disagree": 0}, "mean_difference": 0.105, "mean_absolute_difference_as_percent_of_the_mean_size": 8.2, "mean_absolute_difference_in_changes_between_members_as_percent_of_their_mean_size": 2.7}, "RPBE against r²SCAN+rVV10": {"on_each_member's_sign": {"agree": 1, "disagree": 1}, "on_each_pair's_order": {"agree": 1, "disagree": 0}, "mean_difference": 0.725, "mean_absolute_difference_as_percent_of_the_mean_size": 56.4, "mean_absolute_difference_in_changes_between_members_as_percent_of_their_mean_size": 1.6}}}, {"quantity": "the energy for the atom to leave with its ligands, in eV", "methods_and_checks": ["A model of a step in thermal atomic layer etching. Materials and reagents are varied systematically, so this pair needn't be a known or workable etch. Each value is the energy of its equation's right side less the left, so a large positive one is a very unfavourable step. What isn't in square brackets is a gas. Each gas is the one written molecule, though some would condense or form dimers, as those of Al and Ga do strongly. Plane-wave PAW DFT, with no zero-point terms. Learned potentials proposed the structures, r²SCAN+rVV10 converged them, and any other method is a single point on those. RPBE has no dispersion term, so can put a state that dispersion binds, as it does a large adsorbed molecule, far too high. This sort of step hasn't been checked against measurements on surfaces. With two or more ligands on the atom, one search alone can miss a far lower form. "], "members": [{"member": "1", "note": "[Ga with 1 NH₃] → [vacancy] + GaF₃(NH₃). In r²SCAN+rVV10 the vacancy can heal by 1.2 eV. The whole face can rebuild to a lower form.", "r²SCAN+rVV10": 5.44, "HSE06-D3(BJ)": 4.86, "rev-vdW-DF2": 4.42, "RPBE": 2.37, "ωB97M-V": 5.36}, {"member": "2", "note": "[Ga with 2 NH₃] → [vacancy] + GaF₃(NH₃)₂. With 2 NH₃, 1 of the surface's own F has gone to a new site, and that state's energy includes this, on which the methods can differ much. By a learned potential, the surface with 2 NH₃ on its Ga atom is metastable by about 1.2 eV. In r²SCAN+rVV10 the vacancy can heal by 1.2 eV. The whole face can rebuild to a lower form.", "r²SCAN+rVV10": 4.8, "HSE06-D3(BJ)": 4.27, "rev-vdW-DF2": 3.77, "RPBE": 1.41, "ωB97M-V": 4.65}], "agreement": {"margin": 0.03, "all methods but RPBE": {"on_each_member's_sign": {"agree": 2, "disagree": 0}, "on_each_pair's_order": {"agree": 1, "disagree": 0}}, "all methods": {"on_each_member's_sign": {"agree": 2, "disagree": 0}, "on_each_pair's_order": {"agree": 1, "disagree": 0}}, "HSE06-D3(BJ) against r²SCAN+rVV10": {"on_each_member's_sign": {"agree": 2, "disagree": 0}, "on_each_pair's_order": {"agree": 1, "disagree": 0}, "mean_difference": -0.555, "mean_absolute_difference_as_percent_of_the_mean_size": 10.8, "mean_absolute_difference_in_changes_between_members_as_percent_of_their_mean_size": 7.8}, "rev-vdW-DF2 against r²SCAN+rVV10": {"on_each_member's_sign": {"agree": 2, "disagree": 0}, "on_each_pair's_order": {"agree": 1, "disagree": 0}, "mean_difference": -1.03, "mean_absolute_difference_as_percent_of_the_mean_size": 20.0, "mean_absolute_difference_in_changes_between_members_as_percent_of_their_mean_size": 1.6}, "ωB97M-V against r²SCAN+rVV10": {"on_each_member's_sign": {"agree": 2, "disagree": 0}, "on_each_pair's_order": {"agree": 1, "disagree": 0}, "mean_difference": -0.115, "mean_absolute_difference_as_percent_of_the_mean_size": 2.2, "mean_absolute_difference_in_changes_between_members_as_percent_of_their_mean_size": 10.9}, "RPBE against r²SCAN+rVV10": {"on_each_member's_sign": {"agree": 2, "disagree": 0}, "on_each_pair's_order": {"agree": 1, "disagree": 0}, "mean_difference": -3.23, "mean_absolute_difference_as_percent_of_the_mean_size": 63.1, "mean_absolute_difference_in_changes_between_members_as_percent_of_their_mean_size": 50.0}}}, {"quantity": "the energy of the whole removal from this site, in eV", "methods_and_checks": ["A model of a step in thermal atomic layer etching. Materials and reagents are varied systematically, so this pair needn't be a known or workable etch. Each value is the energy of its equation's right side less the left, so a large positive one is a very unfavourable step. What isn't in square brackets is a gas. Each gas is the one written molecule, though some would condense or form dimers, as those of Al and Ga do strongly. Plane-wave PAW DFT, with no zero-point terms. Learned potentials proposed the structures, r²SCAN+rVV10 converged them, and any other method is a single point on those. RPBE has no dispersion term, so can put a state that dispersion binds, as it does a large adsorbed molecule, far too high. This sort of step hasn't been checked against measurements on surfaces. With two or more ligands on the atom, one search alone can miss a far lower form. "], "members": [{"member": "1", "note": "[surface] + NH₃ → [vacancy] + GaF₃(NH₃). In r²SCAN+rVV10 the vacancy can heal by 1.2 eV. The whole face can rebuild to a lower form.", "r²SCAN+rVV10": 3.24, "HSE06-D3(BJ)": 2.7, "rev-vdW-DF2": 2.44, "RPBE": 0.91, "ωB97M-V": 3.24}, {"member": "2", "note": "[surface] + 2 NH₃ → [vacancy] + GaF₃(NH₃)₂. In r²SCAN+rVV10 the vacancy can heal by 1.2 eV. The whole face can rebuild to a lower form.", "r²SCAN+rVV10": 2.22, "HSE06-D3(BJ)": 1.78, "rev-vdW-DF2": 1.56, "RPBE": 0.29, "ωB97M-V": 2.29}], "agreement": {"margin": 0.03, "all methods but RPBE": {"on_each_member's_sign": {"agree": 2, "disagree": 0}, "on_each_pair's_order": {"agree": 1, "disagree": 0}}, "all methods": {"on_each_member's_sign": {"agree": 2, "disagree": 0}, "on_each_pair's_order": {"agree": 1, "disagree": 0}}, "HSE06-D3(BJ) against r²SCAN+rVV10": {"on_each_member's_sign": {"agree": 2, "disagree": 0}, "on_each_pair's_order": {"agree": 1, "disagree": 0}, "mean_difference": -0.49, "mean_absolute_difference_as_percent_of_the_mean_size": 17.9, "mean_absolute_difference_in_changes_between_members_as_percent_of_their_mean_size": 9.8}, "rev-vdW-DF2 against r²SCAN+rVV10": {"on_each_member's_sign": {"agree": 2, "disagree": 0}, "on_each_pair's_order": {"agree": 1, "disagree": 0}, "mean_difference": -0.73, "mean_absolute_difference_as_percent_of_the_mean_size": 26.7, "mean_absolute_difference_in_changes_between_members_as_percent_of_their_mean_size": 13.7}, "ωB97M-V against r²SCAN+rVV10": {"on_each_member's_sign": {"agree": 2, "disagree": 0}, "on_each_pair's_order": {"agree": 1, "disagree": 0}, "mean_difference": 0.035, "mean_absolute_difference_as_percent_of_the_mean_size": 1.3, "mean_absolute_difference_in_changes_between_members_as_percent_of_their_mean_size": 6.9}, "RPBE against r²SCAN+rVV10": {"on_each_member's_sign": {"agree": 2, "disagree": 0}, "on_each_pair's_order": {"agree": 1, "disagree": 0}, "mean_difference": -2.13, "mean_absolute_difference_as_percent_of_the_mean_size": 78.0, "mean_absolute_difference_in_changes_between_members_as_percent_of_their_mean_size": 39.2}}}]}